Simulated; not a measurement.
{"property": "how strain changes a point defect's energies", "host": "wurtzite AlN", "formula": "AlN", "defect": "Li on a site of Al paired with Li on a site of Al", "symbol": "Li_Al–Li_Al", "method": "Plane-wave PAW DFT, in a supercell of 300 sites with one k-point at Γ, Gaussian smearing of 0.01 eV and no symmetry, at 0 K and without vibrations, dispersion or spin–orbit coupling. Each charge starts from its own lowest site, structure and spin, which a search of many sites, rebonded shapes and random moves had found in r²SCAN and HSE06, without strain and with an older build. HSE06 relaxed the atoms to 0.005 eV/Å without strain, and to 0.01 at each strain of the series. DD-r²SCAN and r²SCAN each moved the atoms again, without strain. Each method has its own lattice and elastic constants, and its cutoff's middle is 510 eV in HSE06, 570 eV in DD-r²SCAN and 570 eV in r²SCAN. DD-r²SCAN is a dielectric-dependent global hybrid on r²SCAN, whose 23.6% of exact exchange is the inverse of r²SCAN's optical permittivity. G₀W₀ gives only the slope of the host's gap, on r²SCAN's orbitals and lattice and among 6×6×2 k-points, and warned that its gap or screening isn't converged. Each relaxed cell was searched for lower electronic states, with an open shell's net spin held. A strained one starts from the unstrained structure and magnetic order, so another form may come lower under strain. Dipoles come from the stress less the perfect supercell's, averaged over the defect's own symmetry. Charged formation energies have Kumagai and Oba's correction, with r²SCAN's static permittivity and its slope in the strain. Their dipoles take the band edge's own slope, in place of the program's estimated offset.", "known_error": "Against measurements, and as a share of their mean size, HSE06 missed the volumes of 12 dopants in Si, Ge, GaAs and diamond by 20% on average, the pressure shifts of 16 levels in Si, Ge, GaAs and InP by 19%, and the traceless dipoles of 6 defects in Si and diamond by 26%, with every clear sign right. Most of those levels' shifts are largely the band's own. No other host was checked, and so no oxide or nitride.", "definitions": "Strain and stress are positive in tension. The conventional cell's a lies along x and its b in the plane of x and y, and tensors are listed as xx, yy, zz, yz, xz and xy. The elastic dipole is minus the formation energy's slope in the strain, with the atoms' chemical potentials fixed. The relaxation volume is that energy's slope in the pressure, where 1 Å³ is 6.24 meV/GPa. It's the crystal's change of volume at a fixed number of sites. An atom's listed neighbours are only its nearest, and may leave out bonds that are over about a tenth longer. A charged defect's values depend on where its electrons go, and have the Fermi level tied to the valence band's top unless they name the conduction band. Where a strain splits either edge, dipoles and slopes take its mean, while the series takes the highest valence state and the lowest conduction one. Under biaxial strain the crystal is a film on the named plane with a free face, and under uniaxial stress a bar along the named direction with free sides, both by linear elasticity. Slopes are for the printed orientation under each equivalent plane or direction. The series takes at each sign the one that lowers the energy most, as if the defect could turn. Each charge is oriented and turned by itself, so the difference of two charges' printed slopes needn't be a level's. The values hold only for the printed form and its copies under the host's symmetry. Any form on an unlike site or along an unlike bond (basal instead of along c, or the reverse) wasn't strained, though it can lie close in energy and have slopes of the other sign.", "notes": ["At the charge -1: Another spin lay close in the search, so the spin is uncertain.", "At the charge -2: In the search this pair lay above its separated parts at every Fermi level, so it isn't bound, and would last only while they can't move.", "At the charge -3: In the search this pair lay above its separated parts at every Fermi level, so it isn't bound, and would last only while they can't move.", "By the search it can also take the charge -4 and 0, at which it wasn't strained."], "host_crystal": {"space_group": "P6_3mc", "a_b_c_Å": {"HSE06": [3.105, 3.105, 4.968], "DD-r²SCAN": [3.094, 3.094, 4.951], "r²SCAN": [3.107, 3.107, 4.979]}, "volume_per_atom_Å3": {"HSE06": 10.37, "DD-r²SCAN": 10.26, "r²SCAN": 10.41}, "bulk_modulus_GPa": {"HSE06": 212, "DD-r²SCAN": 220, "r²SCAN": 210}, "elastic_constants_in_HSE06_GPa": {"C11": 406, "C12": 140, "C13": 110, "C33": 381, "C44": 123, "C66": 133}, "band_gap_eV": {"HSE06": 5.62, "DD-r²SCAN": 6.79, "r²SCAN": 4.91}, "gap_under_pressure_meV_per_GPa": {"HSE06": 43.7, "DD-r²SCAN": 43.8, "r²SCAN": 42.1, "G₀W₀": 47.5}, "dipole_to_add_per_unit_charge_for_the_conduction_band_in_HSE06_eV": [12.2, 12.2, 4.4, 0.0, 0.0, 0.0]}, "states": [{"charge": -1, "net_spin_μB": 1, "structure_in_HSE06": {"point_group_within_0.04_Å": "1", "in_words": "One Li has 4 N at 1.87 to 2.04 Å, and lies 0.38 Å from a site of Al, which in the perfect crystal has 4 neighbours at a mean 1.89 Å. One Li has 3 N at 1.93 to 1.96 Å, and lies 0.24 Å from a site of Al, which in the perfect crystal has 4 neighbours at a mean 1.89 Å. One N lies between the sites, with 1 N at 1.40 Å, 2 Al at 1.93 to 1.94 Å and 1 Li at 2.04 Å. A site of N, which in the perfect crystal has 4 neighbours at a mean 1.89 Å, is empty, with 3 Al at 2.02 to 2.16 Å and 1 Li at 2.19 Å from its middle. A site of N, which in the perfect crystal has 4 neighbours at a mean 1.89 Å, is empty, with 2 Al at 2.00 to 2.01 Å and 2 Li at 2.04 to 2.12 Å from its middle. In all, the count of empty sites is 2, and that of guests and atoms off their own sites 4. The largest moments, in μB, are 0.40 on N and 0.34 on N.", "nearest_atoms_Å": ["N -0.48 0.39 -0.42", "Li 0.59 -0.85 0.63", "Li 2.04 1.98 0.52", "N -1.16 -0.83 -0.41", "N 1.98 -1.77 -0.22", "N 0.29 -0.80 2.50", "N 3.48 0.92 -0.19", "Al -2.88 -0.63 0.45", "Al -1.21 -1.59 -2.19", "N 1.82 3.78 -0.19", "Al -1.42 1.86 0.45", "Al 0.25 0.90 -2.17", "N 1.81 1.89 2.46", "Al -1.23 -3.74 0.52"]}, "Bader_charges_and_volumes_in_HSE06": "Li +0.86 e and 2.9 Å³; Li +0.87 e and 3.2 Å³; N -1.31 e and 14.4 Å³; the perfect host's Al +2.48 e and 3.7 Å³; the perfect host's N -2.48 e and 17.0 Å³", "elastic_dipole_eV": {"HSE06": [19.2, 9.7, 7.6, 0.0, 0.4, -7.5], "DD-r²SCAN": [19.7, 9.7, 7.8, 0.0, 0.3, -7.8], "r²SCAN": [18.8, 9.3, 7.2, 0.0, 0.2, -7.7]}, "relaxation_volume_Å3": {"HSE06": 9.0, "DD-r²SCAN": 8.8, "r²SCAN": 8.8}, "relaxation_volume_with_the_Fermi_level_at_the_conduction_band_Å3": {"HSE06": 2.0, "DD-r²SCAN": 1.8, "r²SCAN": 2.0}, "slopes_of_the_formation_energy": {"meV_per_%_of_biaxial_strain": {"(0 0 1)": {"HSE06": -246, "DD-r²SCAN": -250, "r²SCAN": -241}}, "meV_per_%_of_strain_under_uniaxial_stress": {"[1 0 0]": {"HSE06": -148, "DD-r²SCAN": -153, "r²SCAN": -147}, "[1 1 0]": {"HSE06": 27, "DD-r²SCAN": 30, "r²SCAN": 30}, "[0 1 0]": {"HSE06": -140, "DD-r²SCAN": -144, "r²SCAN": -141}}}}, {"charge": -2, "net_spin_μB": 2, "structure_in_HSE06": {"point_group_within_0.04_Å": "m", "in_words": "One Li has 3 N at 1.95 to 2.03 Å and 1 N at 2.23 Å, and lies on a site of Al, which in the perfect crystal has 4 neighbours at a mean 1.89 Å. One Li has 4 N at 1.98 to 2.07 Å, and lies on a site of Al, which in the perfect crystal has 4 neighbours at a mean 1.89 Å. The largest moments, in μB, are 0.72 on N and 0.69 on N.", "nearest_atoms_Å": ["Li 0.84 0.48 1.23", "Li -0.84 -0.48 -1.23", "N -0.77 -2.35 -1.81", "N -2.42 0.51 -1.81", "N 2.45 -0.53 0.66", "N 0.77 2.38 0.66", "N -0.88 -0.51 0.80", "N 0.75 0.43 3.29", "N 1.00 0.58 -1.89"]}, "Bader_charges_and_volumes_in_HSE06": "Li +0.87 e and 3.0 Å³; Li +0.87 e and 2.9 Å³", "elastic_dipole_eV": {"HSE06": [18.3, 19.9, -4.4, -0.8, -1.3, -1.4], "DD-r²SCAN": [18.8, 20.5, -4.2, -0.8, -1.3, -1.4], "r²SCAN": [17.6, 19.3, -5.7, -0.7, -1.2, -1.5]}, "relaxation_volume_Å3": {"HSE06": 7.8, "DD-r²SCAN": 7.7, "r²SCAN": 7.2}, "relaxation_volume_with_the_Fermi_level_at_the_conduction_band_Å3": {"HSE06": -6.2, "DD-r²SCAN": -6.3, "r²SCAN": -6.3}, "slopes_of_the_formation_energy": {"meV_per_%_of_biaxial_strain": {"(0 0 1)": {"HSE06": -407, "DD-r²SCAN": -417, "r²SCAN": -400}}, "meV_per_%_of_strain_under_uniaxial_stress": {"[1 0 0], [1 1 0]": {"HSE06": -134, "DD-r²SCAN": -138, "r²SCAN": -132}, "[0 1 0]": {"HSE06": -165, "DD-r²SCAN": -170, "r²SCAN": -166}}}}, {"charge": -3, "net_spin_μB": 1, "structure_in_HSE06": {"point_group_within_0.04_Å": "m", "in_words": "One Li has 4 N at 1.96 to 2.13 Å, and lies on a site of Al, which in the perfect crystal has 4 neighbours at a mean 1.89 Å. One Li has 4 N at 1.99 to 2.10 Å, and lies on a site of Al, which in the perfect crystal has 4 neighbours at a mean 1.89 Å. The largest moments, in μB, are 0.70 on N.", "nearest_atoms_Å": ["Li 0.77 0.44 1.23", "Li -0.77 -0.44 -1.23", "N 0.86 0.49 -1.80", "N 2.40 -0.56 0.69", "N 0.72 2.35 0.69", "N -0.94 -0.54 0.88", "N -0.83 -2.39 -1.77", "N -2.49 0.47 -1.77", "N 0.70 0.40 3.34"]}, "Bader_charges_and_volumes_in_HSE06": "Li +0.87 e and 2.9 Å³; Li +0.87 e and 2.9 Å³", "elastic_dipole_eV": {"HSE06": [23.9, 24.1, -10.9, -0.8, -1.3, -0.2], "DD-r²SCAN": [24.6, 24.9, -10.9, -0.8, -1.3, -0.2], "r²SCAN": [23.4, 23.7, -12.1, -0.8, -1.5, -0.2]}, "relaxation_volume_Å3": {"HSE06": 8.2, "DD-r²SCAN": 8.2, "r²SCAN": 7.8}, "relaxation_volume_with_the_Fermi_level_at_the_conduction_band_Å3": {"HSE06": -12.8, "DD-r²SCAN": -12.9, "r²SCAN": -12.5}, "slopes_of_the_formation_energy": {"meV_per_%_of_biaxial_strain": {"(0 0 1)": {"HSE06": -543, "DD-r²SCAN": -557, "r²SCAN": -538}}, "meV_per_%_of_strain_under_uniaxial_stress": {"[1 0 0], [1 1 0]": {"HSE06": -192, "DD-r²SCAN": -197, "r²SCAN": -190}, "[0 1 0]": {"HSE06": -196, "DD-r²SCAN": -201, "r²SCAN": -195}}}}], "levels": [{"transition": "(-1/-2)", "notes": ["These charges' lowest forms are different centres, on unlike sites, along unlike axes or with their parts exchanged. So this level and its shifts hold only if the defect can move from one to the other."], "above_the_valence_band_eV": {"HSE06": 1.71, "DD-r²SCAN": 1.77, "r²SCAN": 0.76}, "growth_of_its_distance_from_the_valence_band_meV_per_GPa": {"HSE06": -8, "DD-r²SCAN": -7, "r²SCAN": -10}, "growth_of_its_distance_from_the_conduction_band_meV_per_GPa": {"HSE06": 51, "DD-r²SCAN": 51, "r²SCAN": 52}}, {"transition": "(-2/-3)", "above_the_valence_band_eV": {"HSE06": 2.19, "DD-r²SCAN": 2.76, "r²SCAN": 1.72}, "growth_of_its_distance_from_the_valence_band_meV_per_GPa": {"HSE06": 3, "DD-r²SCAN": 3, "r²SCAN": 4}, "growth_of_its_distance_from_the_conduction_band_meV_per_GPa": {"HSE06": 41, "DD-r²SCAN": 41, "r²SCAN": 38}}], "agreement_of_the_methods": "Each of the defect's volumes and slopes has 3 methods. Of the 19 that aren't close to zero, they agree on every sign, and their range is a median 4% of the largest size. They agree on the order of the charges' volumes.", "series_in_HSE06": {"hydrostatic_pressure": {"volume_change_%": [-1.5, 0.0, 1.5], "pressure_GPa": [3.27, 0.0, -3.08], "band_gap_eV": [5.761, 5.623, 5.485], "charge_-1": {"change_in_formation_energy_meV": [168, 0, -186], "mean_distance_from_Li_to_its_4_nearest_N_Å": [1.921, 1.938, 1.955], "mean_distance_from_Li_to_its_3_nearest_N_Å": [1.927, 1.943, 1.959]}, "charge_-2": {"change_in_formation_energy_meV": [144, 0, -160], "mean_distance_from_Li_to_its_3_nearest_N_Å": [1.963, 1.978, 1.993], "mean_distance_from_Li_to_its_4_nearest_N_Å": [1.997, 2.017, 2.037]}, "charge_-3": {"change_in_formation_energy_meV": [151, 0, -168], "mean_distance_from_Li_to_its_4_nearest_N_Å": [2.007, 2.026, 2.046]}, "(-1/-2)_between_different_centres_above_the_valence_band_eV": [1.685, 1.709, 1.735], "(-2/-3)_above_the_valence_band_eV": [2.198, 2.191, 2.183]}, "biaxial_strain_on_(0 0 1)": {"strain_%": [-2.0, -1.0, 0.0, 1.0, 2.0], "stress_GPa": [-10.51, -5.05, 0.0, 4.65, 8.92], "volume_change_per_unit_strain": 1.42, "band_gap_eV": [6.014, 5.84, 5.623, 5.405, 5.189], "rise_of_the_valence_top_beyond_its_mean_slope_meV": [28, -2, 0, -4, -15], "charge_-1": {"change_in_formation_energy_meV": [346, 220, 0, -267, -575], "mean_distance_from_Li_to_its_4_nearest_N_Å": [1.914, 1.925, 1.938, 1.951, 1.965], "mean_distance_from_Li_to_its_3_nearest_N_Å": [1.915, 1.929, 1.943, 1.957, 1.972]}, "charge_-2": {"change_in_formation_energy_meV": [674, 392, 0, -418, -856], "mean_distance_from_Li_to_its_3_nearest_N_Å": [1.944, 1.962, 1.978, 1.993, 2.008], "mean_distance_from_Li_to_its_4_nearest_N_Å": [1.977, 1.996, 2.017, 2.039, 2.062]}, "charge_-3": {"change_in_formation_energy_meV": [930, 533, 0, -546, -1102], "mean_distance_from_Li_to_its_4_nearest_N_Å": [1.986, 2.006, 2.026, 2.048, 2.07]}, "(-1/-2)_between_different_centres_above_the_valence_band_eV": [2.037, 1.881, 1.709, 1.558, 1.428], "(-2/-3)_above_the_valence_band_eV": [2.446, 2.332, 2.191, 2.062, 1.945]}, "uniaxial_stress_along_[1 0 0]_unless_another_is_named": {"strain_%": [-1.0, 0.0, 1.0], "stress_GPa": [-3.53, 0.0, 3.35], "volume_change_per_unit_strain": 0.51, "band_gap_eV": [5.698, 5.623, 5.544], "charge_-1": {"direction": ["[1 1 0]", null, "[1 0 0]"], "change_in_formation_energy_meV": [-36, 0, -157], "mean_distance_from_Li_to_its_4_nearest_N_Å": [1.939, 1.938, 1.945], "mean_distance_from_Li_to_its_3_nearest_N_Å": [1.94, 1.943, 1.946]}, "charge_-2": {"direction": ["[1 0 0]", null, "[0 1 0]"], "change_in_formation_energy_meV": [124, 0, -169], "mean_distance_from_Li_to_its_3_nearest_N_Å": [1.974, 1.978, 1.986], "mean_distance_from_Li_to_its_4_nearest_N_Å": [2.009, 2.017, 2.025]}, "charge_-3": {"direction": ["[1 0 0]", null, "[0 1 0]"], "change_in_formation_energy_meV": [185, 0, -200], "mean_distance_from_Li_to_its_4_nearest_N_Å": [2.019, 2.026, 2.034]}, "(-1/-2)_between_different_centres_above_the_valence_band_eV": [1.87, 1.709, 1.697], "(-2/-3)_above_the_valence_band_eV": [2.251, 2.191, 2.16]}}, "run_times": ["HSE06 relaxation and search for lower states of the perfect supercell, in the DFT code (300 atoms): 30 s on one H100.", "HSE06 relaxation and search for lower states, in the DFT code, 3 runs (300 atoms): 34 to 42 s each on one H100.", "HSE06 relaxations and searches for lower states under strain of the perfect supercell, in the DFT code, 5 runs (300 atoms): 50 to 97 s each on one H200.", "HSE06 relaxations and searches for lower states under strain, in the DFT code, 3 runs (300 atoms): 190 to 263 s each on one H100.", "DD-r²SCAN relaxation and search for lower states of the perfect supercell, in the DFT code (300 atoms): 43 s on one H200.", "DD-r²SCAN relaxation and search for lower states, in the DFT code, 3 runs (300 atoms): 43 to 59 s each on one H100.", "r²SCAN relaxation and search for lower states of the perfect supercell, in the DFT code (300 atoms): 66 s on 16 vCPUs (AMD EPYC).", "r²SCAN relaxation and search for lower states, in the DFT code, 3 runs (300 atoms): 226 to 268 s each on 16 vCPUs (AMD EPYC 9755)."]}